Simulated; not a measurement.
{"material": "P6₃/mmc Cd(0001) on Fd-3m La₂Hf₂O₇(110)", "family": "metals on semiconductors and insulators", "design": {"substrate": "La2Hf2O7", "film": "Cd", "fit": 1}, "method": "One abrupt interface between two stoichiometric slabs in vacuum, at 0 K, with the film strained to the substrate. Indices are on the axes of each space group's standard setting. Each crystal was relaxed beforehand in r²SCAN+rVV10 in VASP. The learned potential PET-MAD ranked its faces and endings, and with D3 chose the arrangement, and but for magnetic metals and some other magnets set the film's thinning and inner displacements and each slab's far face, which DFT holds as they are. r²SCAN+rVV10 in our DFT code (PAW, 480 eV, dipole correction) relaxed up to 6 Å on each side of the interface, and the same atoms of each slab alone, for up to three pairs of endings. The values are those of the pair with the highest work of separation less the cost of its two cuts, which is the potential's less what the bare slabs gain in DFT. Band edges are those of the unstrained bulk crystals in HSE06, plus any spin–orbit shift from r²SCAN in VASP, lined up by the atoms' potentials in each slab's middle, and followed to the interface along any field there.", "check_against_measurements": {"summary": "The barriers were compared with published measurements on 249 pairs, whatever face was measured and with a pair's two barriers related by its measured gap, and were 0.45 eV off for electrons and 0.53 for holes (root mean square), with the largest misses on wide gaps. Their differences between two substrates under one metal beat predicting none, though for electrons only narrowly without the gaps of over 5 eV, but those between two metals on one substrate didn't: they were 0.44 eV off against 0.38, though 70% of those measured at 0.2 eV or more had the right sign. The works were compared with those of 62 pairs, mostly from liquid drops on ceramics or glass and then raised by 28% (the median by which the solid metals' calculated surface energies exceed their liquids' measured surface tensions), and were 0.76 J/m² too high on average, most of all on nitrides, SiC and diamond, and their differences were worse than predicting none (1.04 against 0.54 J/m²). The dipole is unchecked. Where two metals' barriers were calculated to differ by 0.65 eV or more, the measured difference was typically a third of that, so a ranking of metals is the calculation's, and may not hold in real contacts. The 25 electron barriers that were calculated at 0.6 eV or less, with 1.5 eV or more for holes, were 0.5 eV too low on average. About a fifth of the library was added after this comparison: most of its magnets, ordered alloys and semimetals, every crystal of over 24 atoms, and those with Pr, Nd or a noble gas. Eleven electron barriers with those metals, seven of them Cr's, were then 0.77 eV off, or 0.43 without Cr on BN, which was 2.2 eV too low. Three more were stopped unfinished.", "properties": {"electron barrier": {"bar": "missed, with an error in a change of substrate of 0.63 eV, against a bar of 0.40 and 1.31 for predicting no change", "least_change_taken_as_resolved": "0.65 eV"}, "hole barrier": {"bar": "missed, with an error in a change of substrate of 0.80 eV, against a bar of 0.40 and 1.71 for predicting no change", "least_change_taken_as_resolved": "0.8 eV"}}, "failed": {"a barrier's change between two metals on one substrate": "an error of 0.44 eV, against a bar of 0.40 and 0.38 for predicting no change", "work of separation": "an error in a change of 1.04 J/m², against a bar of 0.45 and 0.54 for predicting no change"}}, "known_limit": "Against measurements of liquid metals on crystals with a gap, this method's works of separation did worse than predicting no change. They are those of ideal, clean faces, and can be many times the measured ones, above all on diamond, SiC and nitrides. Our DFT code often warns that a k-mesh, which is shifted off Γ, lacks the crystal's symmetry. For 107 bulk crystals with that warning, the HSE06 gaps were within 0.1 eV of VASP's. Its effect on the slabs is untested.", "warnings": ["Nothing tests how far the two crystals would react in time, or whether this interface could be grown. Other faces, endings or oxygen contents can give very different values."], "caution": "Some of these results are doubtful; see the notes after them.", "substrate": {"formula": "La2Hf2O7", "space_group": "Fd-3m", "lattice_lengths_A": [10.736, 10.736, 10.736], "face": "(110)", "cells_in_the_ending": 1, "outer_planes_before_relaxing": "O₂, LaHf at 0.3 Å, O₂ at 0.7 Å, La₂Hf₂O₆ at 2.2 Å (the cut goes through a plane of O₄, and leaves it partly filled, with O₂)", "on_the_relaxed_bare_face": "each element's outermost atom lies at a depth of 0.0 Å for O, 0.2 Å for La and 0.3 Å for Hf", "hse06_gap_eV": 5.9, "r2scan_rvv10_gap_without_spin_orbit_coupling_eV": 4.76, "spin_orbit_coupling_included": true, "bare_ionisation_energy_eV": 6.67, "bare_electron_affinity_eV": 0.76}, "film": {"formula": "Cd", "space_group": "P6_3/mmc", "lattice_lengths_A": [2.981, 2.981, 5.549], "face": "(0001)", "cells_in_the_ending": 1, "outer_planes_before_relaxing": "Cd, Cd at 2.8 Å", "note": "The lattice lengths are the unstrained crystal's, and the bare levels the strained film's.", "bare_work_function_eV": 3.88}, "fit": "11 cells of Cd(0001) on 1 of La₂Hf₂O₇(110), with [5-4-10] along [1-10], in 81.5 Å² and 165 atoms; the film is strained by +1.3% and −5.0% in the plane and +4.2% along its normal", "values": {"electron_barrier_eV": 2.06, "hole_barrier_eV": 3.84, "work_of_separation_J_per_m2": 0.51, "shortest_distance_across_A": 2.35, "interface_dipole_eV": 1.06}, "standard_errors": {}, "definitions": {"electron_barrier_eV": "The substrate's conduction edge less the Fermi level.", "hole_barrier_eV": "The Fermi level less the substrate's valence edge.", "work_of_separation_J_per_m2": "The energy to part the interface into two relaxed slabs, with the film still strained.", "shortest_distance_across_A": "The shortest distance between an atom of the substrate and one of the film.", "interface_dipole_eV": "How far joining raises the film's levels against the substrate's, from where a common vacuum level puts them."}, "search": ["the learned potential PET-MAD, with D3's dispersion, relaxed 32 placings, and has a work of separation of 0.47 J/m² for this one", "La₂Hf₂O₇ ends, before relaxing and in one cell of its face, in O₂, LaHf at 0.3 Å, O₂ at 0.7 Å, La₂Hf₂O₆ at 2.2 Å (the cut goes through a plane of O₄, and leaves it partly filled, with O₂)", "Cd ends, before relaxing and in one cell of its face, in Cd, Cd at 2.8 Å"], "other_endings": [], "bonding": "shortest distance across 2.35 Å (Cd–O, the film's atom first); contacts within 1.17 times their covalent radii and 0.7 Å of both atoms' shortest: Cd–O 2.5 per nm² at 2.35–2.39 Å, Cd–Hf 2.5 per nm² at 3.33–3.49 Å, Cd–La 3.7 per nm² at 3.33–3.99 Å", "structure": {"cell_A": [[7.592, 0.0, 0.0], [0.0, 10.736, 0.0], [0.0, 0.0, 48.0]], "symbols": "O O La Hf O O La La Hf Hf O O O O O O O O O O La La Hf Hf O O O O La La Hf Hf O O O O O O O O O O La La Hf Hf O O O O La La Hf Hf O O O O O O O O O O La La Hf Hf O O O O La La Hf Hf O O O O O O O O O O La La Hf Hf O O O O La La Hf Hf O O O O O O O O La Hf O O Cd Cd Cd Cd Cd Cd Cd Cd Cd Cd Cd Cd Cd Cd Cd Cd Cd Cd Cd Cd Cd Cd Cd Cd Cd Cd Cd Cd Cd Cd Cd Cd Cd Cd Cd Cd Cd Cd Cd Cd Cd Cd Cd Cd Cd Cd Cd Cd Cd Cd Cd Cd Cd Cd Cd", "substrate_atoms": 110, "positions_from_the_learned_potential_A": [[5.9, 8.11, 7.34], [1.69, 8.11, 7.34], [3.79, 9.57, 7.55], [7.59, 9.23, 7.68], [1.48, 0.01, 7.9], [6.12, 0.01, 7.9], [1.92, 6.7, 9.31], [5.67, 6.7, 9.31], [1.8, 1.2, 9.5], [5.79, 1.2, 9.5], [3.79, 8.3, 9.36], [0.0, 5.51, 9.45], [0.0, 2.12, 9.43], [3.8, 0.72, 9.18], [0.0, 8.55, 9.49], [3.8, 5.18, 9.42], [1.58, 10.7, 11.0], [2.26, 2.7, 10.86], [5.34, 2.7, 10.86], [6.01, 10.7, 11.0], [7.59, 4.04, 11.16], [3.8, 9.26, 11.41], [7.59, 9.32, 11.39], [3.79, 4.1, 11.19], [6.01, 8.07, 11.67], [5.35, 5.36, 11.69], [2.24, 5.36, 11.69], [1.58, 8.07, 11.68], [5.69, 1.34, 13.21], [1.9, 1.34, 13.21], [5.69, 6.71, 13.21], [1.9, 6.71, 13.21], [7.59, 2.68, 13.21], [3.8, 10.74, 13.21], [3.8, 7.57, 13.21], [0.0, 5.85, 13.21], [3.8, 3.16, 13.21], [0.0, 10.26, 13.21], [5.35, 5.37, 14.77], [6.03, 8.05, 14.77], [1.56, 8.05, 14.77], [2.24, 5.37, 14.77], [3.8, 9.39, 15.11], [0.0, 4.03, 15.11], [3.8, 4.03, 15.11], [0.0, 9.39, 15.11], [2.24, 2.68, 15.45], [1.56, 10.74, 15.45], [6.03, 10.74, 15.45], [5.35, 2.68, 15.45], [1.9, 6.71, 17.01], [5.69, 6.71, 17.01], [1.9, 1.34, 17.01], [5.69, 1.34, 17.01], [3.8, 8.05, 17.01], [0.0, 5.37, 17.01], [0.0, 2.2, 17.01], [3.8, 0.48, 17.01], [0.0, 8.53, 17.01], [3.8, 4.89, 17.01], [1.56, 0.0, 18.56], [2.24, 2.68, 18.56], [5.35, 2.68, 18.56], [6.03, 0.0, 18.56], [0.0, 4.03, 18.9], [3.8, 9.39, 18.9], [0.0, 9.39, 18.9], [3.8, 4.03, 18.9], [6.03, 8.05, 19.24], [5.35, 5.37, 19.24], [2.24, 5.37, 19.24], [1.56, 8.05, 19.24], [5.67, 1.43, 20.77], [1.93, 1.43, 20.77], [5.71, 6.66, 20.78], [1.89, 6.66, 20.79], [7.59, 2.71, 20.85], [3.8, 0.03, 20.79], [3.8, 7.56, 20.8], [0.0, 5.86, 20.77], [3.8, 3.18, 20.84], [7.59, 10.28, 20.81], [5.37, 5.35, 22.32], [6.04, 8.06, 22.33], [1.56, 8.05, 22.33], [2.23, 5.35, 22.33], [3.79, 9.23, 22.55], [0.0, 4.03, 22.89], [3.8, 4.1, 22.85], [0.0, 9.34, 22.62], [2.24, 2.72, 23.15], [1.62, 10.71, 23.02], [5.98, 10.7, 23.04], [5.35, 2.72, 23.17], [1.94, 6.71, 24.66], [5.67, 6.73, 24.62], [1.81, 1.22, 24.51], [5.79, 1.23, 24.52], [3.8, 8.31, 24.62], [0.01, 5.51, 24.58], [0.0, 2.13, 24.64], [3.8, 0.9, 24.96], [7.58, 8.58, 24.54], [3.8, 5.2, 24.58], [1.49, 10.68, 26.06], [6.11, 10.72, 26.13], [3.78, 9.68, 26.45], [0.0, 9.22, 26.4], [5.91, 8.01, 26.67], [1.69, 8.05, 26.66], [6.29, 1.01, 40.66], [7.51, 10.41, 37.78], [6.32, 1.0, 34.94], [7.5, 10.47, 32.22], [6.26, 0.89, 28.63], [0.77, 2.96, 40.66], [1.99, 1.62, 37.78], [0.8, 2.95, 34.94], [1.98, 1.66, 31.96], [0.83, 2.92, 28.88], [3.53, 1.98, 40.66], [4.75, 0.65, 37.78], [3.56, 1.97, 34.94], [4.74, 0.71, 32.2], [3.6, 1.96, 29.11], [0.08, 5.89, 40.66], [1.3, 4.55, 37.78], [0.11, 5.88, 34.94], [1.32, 4.52, 32.17], [0.19, 5.83, 29.49], [2.84, 4.91, 40.66], [4.06, 3.58, 37.78], [2.87, 4.9, 34.94], [4.07, 3.59, 31.83], [2.96, 4.94, 28.97], [5.6, 3.93, 40.66], [6.82, 2.6, 37.78], [5.63, 3.93, 34.94], [6.82, 2.6, 31.88], [5.69, 3.93, 29.07], [6.98, 8.81, 40.66], [0.61, 7.48, 37.78], [7.01, 8.81, 34.94], [0.65, 7.43, 32.18], [7.07, 8.8, 29.73], [2.15, 7.84, 40.66], [3.37, 6.5, 37.78], [2.18, 7.83, 34.94], [3.39, 6.49, 31.92], [2.2, 7.79, 28.9], [4.91, 6.86, 40.66], [6.13, 5.53, 37.78], [4.94, 6.86, 34.94], [6.12, 5.5, 32.15], [5.15, 6.92, 28.56], [1.46, 0.03, 40.66], [2.68, 9.43, 37.78], [1.49, 0.02, 34.94], [2.65, 9.43, 32.24], [1.45, 0.06, 29.28], [4.22, 9.79, 40.66], [5.44, 8.46, 37.78], [4.25, 9.78, 34.94], [5.45, 8.42, 32.24], [4.25, 9.69, 29.77]], "relaxed_positions_A": [[5.9, 8.11, 7.34], [1.69, 8.11, 7.34], [3.79, 9.57, 7.55], [7.59, 9.23, 7.68], [1.48, 0.01, 7.9], [6.12, 0.01, 7.9], [1.92, 6.7, 9.31], [5.67, 6.7, 9.31], [1.8, 1.2, 9.5], [5.79, 1.2, 9.5], [3.79, 8.3, 9.36], [0.0, 5.51, 9.45], [0.0, 2.12, 9.43], [3.8, 0.72, 9.18], [0.0, 8.55, 9.49], [3.8, 5.18, 9.42], [1.58, 10.7, 11.0], [2.26, 2.7, 10.86], [5.34, 2.7, 10.86], [6.01, 10.7, 11.0], [7.59, 4.04, 11.16], [3.8, 9.26, 11.41], [7.59, 9.32, 11.39], [3.79, 4.1, 11.19], [6.01, 8.07, 11.67], [5.35, 5.36, 11.69], [2.24, 5.36, 11.69], [1.58, 8.07, 11.68], [5.69, 1.34, 13.21], [1.9, 1.34, 13.21], [5.69, 6.71, 13.21], [1.9, 6.71, 13.21], [7.59, 2.68, 13.21], [3.8, 10.74, 13.21], [3.8, 7.57, 13.21], [0.0, 5.85, 13.21], [3.8, 3.16, 13.21], [0.0, 10.26, 13.21], [5.35, 5.37, 14.77], [6.03, 8.05, 14.77], [1.56, 8.05, 14.77], [2.24, 5.37, 14.77], [3.8, 9.39, 15.11], [0.0, 4.03, 15.11], [3.8, 4.03, 15.11], [0.0, 9.39, 15.11], [2.24, 2.68, 15.45], [1.56, 10.74, 15.45], [6.03, 10.74, 15.45], [5.35, 2.68, 15.45], [1.9, 6.71, 17.01], [5.69, 6.71, 17.01], [1.9, 1.34, 17.01], [5.69, 1.34, 17.01], [3.8, 8.05, 17.01], [0.0, 5.37, 17.01], [0.0, 2.2, 17.01], [3.8, 0.48, 17.01], [0.0, 8.53, 17.01], [3.8, 4.89, 17.01], [1.56, 0.0, 18.56], [2.24, 2.68, 18.56], [5.35, 2.68, 18.56], [6.03, 0.0, 18.56], [0.0, 4.03, 18.9], [3.8, 9.39, 18.9], [0.0, 9.39, 18.9], [3.8, 4.03, 18.9], [6.03, 8.05, 19.24], [5.35, 5.37, 19.24], [2.24, 5.37, 19.24], [1.56, 8.05, 19.24], [5.67, 1.42, 20.79], [1.93, 1.43, 20.79], [5.71, 6.66, 20.79], [1.89, 6.66, 20.79], [7.59, 2.72, 20.85], [3.8, 0.03, 20.79], [3.8, 7.56, 20.8], [0.0, 5.87, 20.76], [3.8, 3.18, 20.83], [7.59, 10.28, 20.81], [5.37, 5.34, 22.33], [6.04, 8.05, 22.33], [1.56, 8.04, 22.34], [2.23, 5.34, 22.33], [3.8, 9.24, 22.57], [0.01, 4.03, 22.89], [3.8, 4.1, 22.86], [0.0, 9.33, 22.62], [2.25, 2.7, 23.13], [1.62, 10.7, 23.02], [5.99, 10.7, 23.05], [5.36, 2.71, 23.14], [1.93, 6.71, 24.67], [5.67, 6.71, 24.66], [1.82, 1.22, 24.51], [5.79, 1.24, 24.51], [3.8, 8.28, 24.62], [0.01, 5.51, 24.59], [0.01, 2.13, 24.61], [3.81, 0.85, 24.9], [7.58, 8.57, 24.54], [3.8, 5.17, 24.6], [1.48, 10.69, 26.06], [6.14, 10.76, 26.14], [3.8, 9.66, 26.45], [0.02, 9.23, 26.38], [5.89, 8.06, 26.67], [1.69, 8.07, 26.66], [6.32, 1.04, 40.83], [7.54, 10.44, 37.94], [6.35, 1.03, 35.1], [7.44, 10.46, 32.29], [6.28, 0.95, 28.54], [0.8, 2.99, 40.83], [2.02, 1.66, 37.94], [0.82, 2.99, 35.1], [1.93, 1.65, 32.12], [0.81, 2.95, 29.13], [3.56, 2.02, 40.83], [4.78, 0.68, 37.94], [3.59, 2.01, 35.1], [4.67, 0.73, 32.33], [3.6, 1.98, 29.02], [0.11, 5.92, 40.83], [1.33, 4.59, 37.94], [0.13, 5.92, 35.1], [1.26, 4.52, 32.18], [0.17, 5.87, 29.33], [2.87, 4.95, 40.83], [4.09, 3.61, 37.94], [2.9, 4.94, 35.1], [4.01, 3.58, 31.69], [2.95, 4.93, 28.98], [5.63, 3.97, 40.83], [6.85, 2.64, 37.94], [5.66, 3.96, 35.1], [6.76, 2.6, 31.96], [5.69, 3.94, 29.02], [7.01, 8.85, 40.83], [0.64, 7.52, 37.94], [7.04, 8.84, 35.1], [0.58, 7.43, 32.14], [7.07, 8.85, 29.64], [2.18, 7.87, 40.83], [3.4, 6.54, 37.94], [2.21, 7.87, 35.1], [3.33, 6.47, 32.18], [2.24, 7.8, 28.92], [4.94, 6.9, 40.83], [6.16, 5.56, 37.94], [4.97, 6.89, 35.1], [6.07, 5.49, 32.25], [5.11, 6.93, 28.63], [1.49, 0.07, 40.83], [2.71, 9.47, 37.94], [1.52, 0.06, 35.1], [2.61, 9.43, 32.25], [1.47, 0.09, 29.13], [4.25, 9.83, 40.83], [5.47, 8.49, 37.94], [4.28, 9.82, 35.1], [5.4, 8.42, 32.17], [4.25, 9.8, 29.75]], "largest_force_eV_per_A": 0.047}, "notes_on_the_results": {"warnings": ["La₂Hf₂O₇'s bare levels, and so the dipole, are those of its partly filled plane, and may be far from a real surface's. So may the line-up, where the crystals hardly bond."]}, "run_times": ["structure search with the learned potential PET-MAD and D3 (165 atoms): 282 s on 16 vCPUs (Intel Xeon).", "r²SCAN+rVV10 potentials and edges of a bulk crystal in our DFT code (22 atoms): 9 s on 16 vCPUs (AMD EPYC).", "HSE06 band edges of a bulk crystal in our DFT code (22 atoms): 20 s on 60 vCPUs (AMD EPYC).", "r²SCAN+rVV10 relaxation of a slab in our DFT code, 3 runs (55 to 165 atoms): 85 to 1,264 s each on 16 vCPUs (Intel Xeon).", "r²SCAN+rVV10 single point of a slab in our DFT code (165 atoms): 288 s on 60 vCPUs (Intel Xeon).", "r²SCAN+rVV10 single point of a slab in our DFT code, 2 runs (55 to 110 atoms): 149 to 187 s each on 16 vCPUs (Intel Xeon)."]}